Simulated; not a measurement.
{"molecule": "FOO", "what": "How fluoroperoxyl radical ionises, takes up an electron and breaks into ions, in the gas", "formula": "FO2", "smiles": "FO[O]", "about": "Each species is calculated as one molecule in vacuum, in its lowest form found. Molecules are chosen to fill series, and some have never been made.", "method": {"program": "PySCF 2.15.1, with density fitting. Our own code converges most of its orbitals, by direct minimisation, moves the atoms, and does some of its sums in a faster order.", "structures": "Relaxed in ωB97X-D3(BJ) and def2-TZVP (def2-SVP on C and H past 12 atoms), with core potentials beyond Kr, and with diffuse s and p functions for an anion. Differences of its forces gave the harmonic vibrations. Hirshfeld's charges and spins rest on spherical, spin-restricted Hartree–Fock atoms in their ground configurations, with fractional fillings.", "search": "A neutral's shapes, conformers and spins were searched with the learned potential OrbMol-v2, and then with DFT. Each ion was relaxed in its likely spins, first in def2-SVP, from the neutral's structure, from forms that the potential proposed and, with up to 8 atoms, from stretched and bent ones. It's the lowest form that any start reached, even if its bonds changed. Other isomers weren't searched for, and may lie lower."}, "no_result": "No intact minimum of FOO was found: in ωB97X-D3(BJ) it relaxed to a form with a broken F–O bond (1.89 Å).", "run_times": ["search over shapes, conformers and spins, with the learned potential OrbMol-v2, 3 runs (2 to 3 atoms): 9 to 13 s each on 4 vCPUs (AMD EPYC).", "ωB97X-D3(BJ) relaxations of a neutral species, in PySCF (3 atoms): 16 s on 4 vCPUs (Intel Xeon).", "ωB97X-D3(BJ) relaxations of a neutral species, with its vibrations, and its single points in four functionals and with spin–orbit coupling, and its ions at that structure, its Hartree–Fock orbitals and its dipole in small fields, in PySCF, 4 runs (1 to 2 atoms): 14 to 37 s each on 4 vCPUs (AMD EPYC).", "CCSD(T) in a quadruple-zeta basis, in PySCF, 12 runs (1 to 2 atoms): 5 to 22 s each on 4 vCPUs (AMD EPYC).", "ωB97X-D3(BJ) relaxations of a cation, with its vibrations, and its single points in four functionals and with spin–orbit coupling, in PySCF, 4 runs (1 to 2 atoms): 7 to 52 s each on 4 vCPUs (AMD EPYC).", "ωB97X-D3(BJ) relaxations of an anion, with its vibrations, and its single points in four functionals and with spin–orbit coupling, in PySCF, 4 runs (1 to 2 atoms): 10 to 36 s each on 4 vCPUs (AMD EPYC)."]}